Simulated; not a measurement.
{"property": "nucleation of a metal on a surface: a small cluster, flat against heaped", "metal": "Re", "atoms": 5, "substrate": "bare GaN(10-10)", "series": ["Re clusters on bare GaN(10-10), by the number of atoms", "Clusters of 5 atoms on bare GaN(10-10), by the metal", "Clusters of 5 Re atoms, by the substrate"], "slab": "The slab was cut from the bulk crystal, with 4 bilayers and a bare, relaxed back. The lowest 2 are held. Its cell has 96 atoms.", "method": "Plane-wave PAW DFT, with a dipole correction, a 2×2 k-mesh and 0.03 eV of Gaussian smearing, from which the energies are extrapolated to none. r²SCAN+rVV10 (cutoff 510 eV) chose the structures. PBEsol (510 eV) and rev-vdW-DF2 (510 eV) relaxed those again wherever they give a value, with no wider search. All are on r²SCAN+rVV10's lattice. In the DFT code each final energy had a search for lower electronic states with collinear spins, which doesn't try every magnetic order. There is no spin–orbit, zero-point or thermal term, and no vibrations were calculated. The free atom is in each method's lowest state, which needn't be the real atom's.", "search": "The learned potentials PET-MAD-S v1.6.0 and PET-OMat-S v1.0.0 (with D3) and a third one relaxed 530 random, grown and altered starts, and any that split or came within 4.3 Å of its periodic image was dropped. r²SCAN+rVV10 at 450 eV on a 1×1 k-mesh shifted off Γ began to relax 24 of their low structures, and went on with 5, of which 3 had the full settings. A potential also chose some of the relaxations' steps, but every structure here ends on DFT's own forces (at most 0.06 eV/Å, or 0.08 in the other relaxed methods).", "definitions": "A cluster is heaped if an atom sits on top of others, or stands over 1.2 Å above one and clearly further from the slab, so an upright one counts. Any other is called flat, and can be tilted, puckered or even three-dimensional. Either may be a saddle. One under which a bond of the slab has parted counts apart, as reacted. Reactions, alloying and defects weren't searched for. But for their difference, the energies are of the lower of flat and heaped, and a positive binding is a gain.", "known_errors": "This method missed our own marks against measurements. In r²SCAN+rVV10, dimers' binding on metals had a median error of 47% (0.09 eV; always guessing the measured median gives 34%), too strong in 6 of 14, with the right sign in 10 of 11 changes over 0.1 eV. Lone atoms' binding, nearly all on metals, had a median error of 26% (0.53 eV; always guessing the measured median gives 15%), too strong in 21 of 26, with the right sign in 48 of 62 changes over 0.1 eV. Whether the flat cluster of six is the lower gave the observed wetting in 50 of 59 pairs, and wrongly said 'wets' in 9 and 'does not wet' in 0, while guessing that metals alone are wetted gets 50. No nitride, silica or passivated face was among these. A search of twice the effort from another seed, on 25 random pairs of this sort, ended over 0.1 eV lower for 8 of 129 structures and as much higher for 1 (by at most 1.2 eV, or 11% of that one's binding against free atoms). It found 6 forms that the first hadn't, and missed 3. With a denser mesh (and a metal one layer thicker) or a wider sheet, the binding per atom of 12 clusters of four against free atoms moved by at most 0.09 eV (2%). Heaped less flat moved by at most 0.11 eV (10% of its mean size), but for one case whose new search missed the lowest heap, by 2.0 eV.", "doubts": ["Some of these results are doubtful; see the notes after them."], "energies_eV": {"heaped less flat, for the whole cluster (positive if flat is lower)": {"r²SCAN+rVV10": 0.45, "PBEsol": 0.16, "rev-vdW-DF2": 0.19}, "binding per atom, against lone adatoms": {"r²SCAN+rVV10": 2.01, "PBEsol": 1.93, "rev-vdW-DF2": 1.78}, "binding of the last atom, against a lone adatom": {"r²SCAN+rVV10": 2.82, "PBEsol": 2.58, "rev-vdW-DF2": 2.45}, "energy per atom over the bulk metal": {"r²SCAN+rVV10": 2.69, "PBEsol": 2.86, "rev-vdW-DF2": 2.62}, "binding per atom, against free atoms": {"r²SCAN+rVV10": 5.27, "PBEsol": 5.93, "rev-vdW-DF2": 5.46}, "binding against two clusters, of 3 and 2 atoms": {"r²SCAN+rVV10": 3.09, "PBEsol": 3.17, "rev-vdW-DF2": 2.9}}, "agreement_on_the_sign": {"heaped less flat, for the whole cluster (positive if flat is lower)": "all 3 methods agree", "binding per atom, against lone adatoms": "all 3 methods agree"}, "structures_in_r²SCAN+rVV10": {"surface_cell_ang": [[10.85, 0.0], [-4.94, 9.09]], "flat": {"shape": "planar", "raised_atoms": 0, "distances_between_neighbours_ang": [2.17, 2.21, 2.44, 2.46, 2.75, 3.09], "each_atom's_nearest_in_the_slab_ang": ["N 1.93", "Ga 2.55, Ga 2.55", "N 2.00", "N 1.93", "N 2.01"], "heights_over_the_clean_slab's_highest_atom_but_H_ang": [1.68, 2.07, 1.84, 1.89, 1.87], "largest_move_of_a_slab_atom_but_H_ang": 0.75, "bader_charge_e": 1.38, "atoms'_Hirshfeld_moments_muB": [1.0, 0.8, -1.2, 0.8, -0.9], "moment_of_the_cell_muB": 1.0, "highest_filled_and_lowest_empty_level_on_the_mesh_from_the_vacuum_eV": [-4.76, -4.22], "binding_within_the_cluster_lifted_off_and_frozen_eV": 13.42, "binding_of_that_frozen_cluster_to_the_slab_eV": 12.92, "distance_to_its_periodic_image_ang": 5.1, "atoms_from_its_middle_ang": ["Re -0.26 2.94 -0.19", "Re -0.09 -0.12 0.20", "Re -1.91 1.48 -0.03", "Re 2.13 -1.73 0.02", "Re 0.13 -2.56 0.00"], "nearest_slab_atoms_ang": ["N 2.67 -1.87 -1.83", "N 0.18 2.72 -2.06", "N -2.56 1.20 -1.90", "N -0.11 -3.26 -1.86", "Ga 1.13 0.96 -1.75", "Ga -1.56 -0.55 -1.84", "Ga -1.24 5.32 -1.51", "Ga -1.56 2.56 -2.87", "Ga 1.00 -1.99 -2.85", "Ga 0.83 -5.00 -1.75", "N 0.08 -0.30 -2.90", "Ga 1.34 4.11 -2.76", "Ga 3.79 -0.49 -2.67"]}, "heaped": {"shape": "three-dimensional", "raised_atoms": 1, "distances_between_neighbours_ang": [2.26, 2.29, 2.37, 2.38, 2.51, 2.64, 3.03], "each_atom's_nearest_in_the_slab_ang": ["Ga 3.11, N 3.45", "Ga 2.66", "N 1.96", "N 1.94", "N 2.02"], "heights_over_the_clean_slab's_highest_atom_but_H_ang": [3.02, 2.53, 1.71, 1.81, 1.72], "largest_move_of_a_slab_atom_but_H_ang": 0.72, "bader_charge_e": 1.01, "atoms'_Hirshfeld_moments_muB": [0.7, 0.6, -0.7, 1.2, -0.9], "moment_of_the_cell_muB": 1.0, "highest_filled_and_lowest_empty_level_on_the_mesh_from_the_vacuum_eV": [-4.7, -4.15], "binding_within_the_cluster_lifted_off_and_frozen_eV": 15.09, "binding_of_that_frozen_cluster_to_the_slab_eV": 10.8, "distance_to_its_periodic_image_ang": 6.1, "atoms_from_its_middle_ang": ["Re 0.85 0.45 0.86", "Re -0.43 -1.38 0.37", "Re -0.28 2.06 -0.45", "Re -1.93 0.51 -0.35", "Re 1.79 -1.65 -0.43"], "nearest_slab_atoms_ang": ["N -2.51 0.24 -2.17", "N 0.26 1.71 -2.29", "N 2.66 -2.74 -1.89", "Ga 1.19 -0.01 -2.20", "Ga -1.49 -1.56 -2.06", "Ga -1.24 4.47 -1.76", "Ga -1.48 1.58 -3.16", "Ga 1.00 -3.01 -3.01", "Ga 3.82 -1.50 -2.93", "N 0.08 -1.29 -3.17", "Ga 1.37 3.13 -3.04"]}}, "lone_adatom": {"binding_against_the_free_atom_eV": {"r²SCAN+rVV10": 3.26, "PBEsol": 4.0, "rev-vdW-DF2": 3.68}, "in_r²SCAN+rVV10": {"each_atom's_nearest_in_the_slab_ang": ["N 1.88, N 1.88"], "heights_over_the_clean_slab's_highest_atom_but_H_ang": [1.1], "largest_move_of_a_slab_atom_but_H_ang": 0.64, "bader_charge_e": 0.79, "atoms'_Hirshfeld_moments_muB": [0.9], "moment_of_the_cell_muB": 1.0, "highest_filled_and_lowest_empty_level_on_the_mesh_from_the_vacuum_eV": [-5.08, -4.2]}}, "free_atom's_unpaired_electrons": {"r²SCAN+rVV10": 5.0, "PBEsol": 5.0, "rev-vdW-DF2": 5.0, "HSE06+D3(BJ)": 5.0}, "bulk_metal_cohesive_energy_eV": {"r²SCAN+rVV10": 7.96, "PBEsol": 8.79, "rev-vdW-DF2": 8.08}, "clean_slab_in_r²SCAN+rVV10": {"band_edges_from_the_vacuum_on_a_2x2_mesh_through_Gamma_eV": [-5.87, -3.91]}, "other_runs": "Those of the lone adatom, the clean slab and the other references are in this pair's record of two atoms, and each smaller cluster's in its own.", "notes_on_the_results": {"doubts": ["With 5 Re a learned potential gave a lower structure that came too near its periodic image, such as an endless chain, so a larger cell may hold a lower and longer shape.", "With 1 and 2 Re a reacted structure lies lower in r²SCAN+rVV10, so the intact ones that the energies use are only metastable.", "The program questioned the state or energy of the flat cluster of 4 in HSE06+D3(BJ) (dispersion_reference_change), the heaped cluster of 4 in HSE06+D3(BJ) (dispersion_reference_change) and the flat cluster in PBEsol (unconfirmed_state)."]}, "run_times": ["relaxations with a learned potential, and not DFT, 5 runs (101 atoms): 1 to 21 s each on one shared H100.", "search for a cluster's structures on the learned potential PET-MAD-S v1.6.0 (101 atoms): 422 s on 8 vCPUs (Intel Xeon).", "search for a cluster's structures on the learned potential PET-OMat-S v1.0.0 (101 atoms): 1,105 s on 8 vCPUs (AMD EPYC).", "r²SCAN+rVV10 points of a first look at a cluster, in the DFT code, 12 runs (101 atoms): 17 to 23 s each on one H100.", "r²SCAN+rVV10 points of a first look at a cluster (first steps chosen on PET-MAD-S v1.6.0, corrected to them), in the DFT code, 8 runs (101 atoms): 25 to 33 s each on one H100.", "r²SCAN+rVV10 points of a first look at a cluster (first steps chosen on PET-OMat-S v1.0.0, corrected to them), in the DFT code, 4 runs (101 atoms): 24 to 26 s each on one H100.", "r²SCAN+rVV10 points that relax a cluster (first steps chosen on PET-OMat-S v1.0.0, corrected to them), in the DFT code, 2 runs (101 atoms): 24 s each on one H100.", "r²SCAN+rVV10 points that relax a cluster, in the DFT code, 2 runs (101 atoms): 12 to 15 s each on one H100.", "r²SCAN+rVV10 points that relax a cluster (first steps chosen on PET-MAD-S v1.6.0, corrected to them), in the DFT code (101 atoms): 39 s on one H100.", "r²SCAN+rVV10 points that relax a cluster, with the search for lower states (first steps chosen on PET-OMat-S v1.0.0, corrected to them), in the DFT code, 2 runs (101 atoms): 46 to 102 s each on one H100.", "r²SCAN+rVV10 points that relax a cluster, with the search for lower states, in the DFT code (101 atoms): 45 s on one H100.", "PBEsol points that relax a cluster, with the search for lower states (first steps chosen on PET-OMat-S v1.0.0, corrected to them), in the DFT code, 2 runs (101 atoms): 40 to 42 s each on one H100.", "rev-vdW-DF2 points that relax a cluster, with the search for lower states (first steps chosen on PET-OMat-S v1.0.0, corrected to them), in the DFT code, 2 runs (101 atoms): 45 to 48 s each on one H100.", "r²SCAN+rVV10 single points of a cluster lifted off its slab, with the search for lower states, in the DFT code, 2 runs (5 atoms): 21 to 26 s each on one H100."]}